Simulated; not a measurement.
{"formula": "Fr2ZnF4", "space_group": "I4/mmm", "property": "relaxed structure and formation energy", "method": {"name": "r²SCAN", "program": "dft", "known_error": "On oxides and halides in our tests, it missed measured formation enthalpies by 0.07 eV per atom and volumes by 1% on average."}, "notes": ["A learned potential took the relaxation's first steps, and DFT finished it. No distortion of lower symmetry was looked for, except any that an order of spins or orbitals brings, so the crystal may be unstable against one.", "The values with spin–orbit coupling rest on a further run, with no atom moved. All the others leave it out.", "The hull is built from a list of measured and predicted phases of these elements, in the same method. Most of those were relaxed by a learned potential and then loosely by DFT, which in a few left the potential's cell as it was.", "A label such as F1 counts that element's sites, in the structure's order.", "The formation energy is relative to bcc Fr (a calculated form, as the solid has never been made), hcp Zn and F₂ molecules.", "Rough estimates, from structures that learned potentials relaxed, put some other structures of this formula higher, and DFT didn't calculate them.", "Nearly all the compounds of Fr from which the hull is built are copies of like elements' compounds, so a missing competing phase is likelier than usual.", "Francium has no stable isotope, so this crystal is radioactive.", "The gap of a halide in r²SCAN is typically 25 to 35% too narrow, by our tests."], "values": {"formation_energy_eV_per_atom": -2.776, "energy_above_hull_meV_per_atom": 0, "band_gap_eV": 4.96, "gap_is_direct": false, "least_direct_gap_eV": 5.94, "density_g_per_cm3": 6.98, "volume_Å3_per_atom": 19.96, "magnetic_order": "none", "formation_energy_with_spin_orbit_eV_per_atom": -2.778, "band_gap_with_spin_orbit_eV": 4.94, "least_direct_gap_with_spin_orbit_eV": 5.65, "dimensions_of_bonding": 3, "is_polar": false, "nearest_neighbours_Å": {"Zn–F": 1.95, "Fr–F": 3.07}, "neighbours": {"Fr": "9 F (4 at 3.07, 4 at 3.09 and 1 at 3.32 Å)", "Zn": "6 F (2 at 1.95 and 4 at 2.16 Å) [ZnF₆ octahedron, uneven bonds]", "F1": "2 Zn at 2.16 Å (180° apart) and 4 Fr at 3.09 Å", "F2": "1 Zn at 1.95 Å and 5 Fr (4 at 3.07 and 1 at 3.32 Å)"}, "shortest_distances_of_other_pairs_Å": {"Fr–Zn": 3.77}, "lowest_mixture_of_other_formulas": [{"formula": "Fr4Zn3F10", "space_group": "Cmce", "share_of_atoms": 0.809, "formation_energy_eV_per_atom": -2.773, "structure_is_by_analogy": true}, {"formula": "FrF", "space_group": "Fm-3m", "share_of_atoms": 0.191, "formation_energy_eV_per_atom": -2.761, "structure_is_by_analogy": true}], "energy_above_that_mixture_meV_per_atom": -5}, "structure": {"cell": {"a": 4.323, "c": 14.956}, "sites": [["Fr", "4e", 0, 0, 0.3526], ["Zn", "2a", 0, 0, 0], ["F", "4c", 0, 0.5, 0], ["F", "4e", 0, 0, 0.1306]], "relaxed_in": "r²SCAN", "before_relaxation": {"source": "a guess, made by putting other elements into another crystal's structure, with its cell estimated from like compounds, by learned potentials and a fit to DFT's volumes", "space_group": "I4/mmm", "cell": {"a": 4.356, "c": 14.737}, "sites": [["Fr", "4e", 0, 0, 0.3524], ["Zn", "2a", 0, 0, 0], ["F", "4c", 0, 0.5, 0], ["F", "4e", 0, 0, 0.1362]]}}, "notes_on_the_results": {"notes": ["Through its 6 F, Zn shares corners with 4 Zn (Zn–F–Zn 180°). That count leaves out Fr.", "The relaxed crystal is itself among the listed phases, one built by analogy with a form of Cs₂HgF₄.", "No moments survive from a start with parallel spins.", "The band gap is indirect, from the zone-boundary point k = (0.5, 0.5, 0) to Γ. The least direct gap lies at Γ. Here k is in the reciprocal axes of the conventional cell."]}, "run_times": {"relaxation_and_ground_state": ["The learned potential PET-MAD, first guess at the structure, which DFT may not use (7 atoms): 16 s on 4 vCPUs (AMD EPYC).", "r²SCAN single point, 3 runs (7 atoms): from 4 s (75 k-points) to 10 s (64 k-points, spin-polarised) on 4 vCPUs (AMD EPYC), summing to 22 s.", "r²SCAN relaxation (7 atoms, 64 k-points, 8 steps): 25 s on 4 vCPUs (AMD EPYC).", "r²SCAN single point with band energies, 2 runs (7 atoms, 64 k-points): 9 s (bands at 17 k-points) and 14 s (bands at 54 k-points) on 4 vCPUs (Intel Xeon).", "r²SCAN+SOC single point with band energies (7 atoms, 75 k-points, bands at 10 k-points): 22 s on 4 vCPUs (AMD EPYC).", "Together these used 7.2 vCPU-minutes."]}}